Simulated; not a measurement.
{"material": "P4₂/nmc ZrO₂(001) on I4/mcm Ba₃SiO₅(001)", "family": "junctions of semiconductors and insulators", "design": {"substrate": "Ba3SiO5", "film": "ZrO2 P4_2/nmc", "fit": 1}, "method": "One abrupt interface between two stoichiometric slabs in vacuum, at 0 K, with the film strained to the substrate. Indices are on the axes of each space group's standard setting. Each crystal was relaxed beforehand in r²SCAN+rVV10 in VASP. The learned potential PET-MAD ranked its faces and endings, and with D3 chose the arrangement, and but for magnetic metals and some other magnets set the film's thinning and inner displacements and each slab's far face, which DFT holds as they are. r²SCAN+rVV10 in our DFT code (PAW, 480 eV, dipole correction) relaxed up to 6 Å on each side of the interface, and the same atoms of each slab alone, for up to three pairs of endings. The values are those of the pair with the highest work of separation less the cost of its two cuts, which is the potential's less what the bare slabs gain in DFT. Band edges are those of the unstrained bulk crystals in HSE06, plus any spin–orbit shift from r²SCAN in VASP, lined up by the atoms' potentials in each slab's middle, and followed to the interface along any field there.", "check_against_measurements": {"summary": "The valence offsets were compared with published measurements on 103 pairs, whatever face was measured, and the conduction offsets on 40, many of them derived from measured gaps. They were 0.91 and 0.93 eV off (root mean square). Half of the valence offsets were within 0.38 eV, but 19 missed by over 1 eV, and the worst by 3.9 eV. Sorted afterwards, those with a face that is said to be made neutral by a partly filled plane, or with a warning of a field, did no better than predicting no change, and those with a gap of over 6 eV were about 1.2 eV off. The work and the dipole are unchecked. About a fifth of the library was added after this comparison: most of its magnets, ordered alloys and semimetals, every crystal of over 24 atoms, and those with Pr, Nd or a noble gas.", "properties": {"valence offset": {"bar": "missed, with a mean error in a change of 0.92 eV, against a bar of 0.35 and 1.76 for predicting no change", "least_change_taken_as_resolved": "0.95 eV"}, "conduction offset": {"bar": "missed, with a mean error in a change of 0.70 eV, against a bar of 0.35 and 1.42 for predicting no change", "least_change_taken_as_resolved": "0.95 eV"}}}, "known_limit": "Our DFT code often warns that a k-mesh, which is shifted off Γ, lacks the crystal's symmetry. For 107 bulk crystals with that warning, the HSE06 gaps were within 0.1 eV of VASP's. Its effect on the slabs is untested.", "warnings": ["Nothing tests how far the two crystals would react in time, or whether this interface could be grown. Other faces, endings or oxygen contents can give very different values."], "caution": "Some of these results are doubtful; see the notes after them.", "substrate": {"formula": "Ba3SiO5", "space_group": "I4/mcm", "lattice_lengths_A": [7.252, 7.252, 11.241], "face": "(001)", "cells_in_the_ending": 1, "outer_planes_before_relaxing": "Ba₂O, O₄ at 1.8 Å, Ba₂Si₂ at 2.8 Å (the cut goes through a plane of Ba₄O₂, and leaves it partly filled, with Ba₂O)", "on_the_relaxed_bare_face": "each element's outermost atom lies at a depth of 0.0 Å for O, 0.1 Å for Ba and 2.6 Å for Si", "hse06_gap_eV": 4.94, "r2scan_rvv10_gap_without_spin_orbit_coupling_eV": 3.93, "spin_orbit_coupling_included": true, "bare_ionisation_energy_eV": 2.91, "bare_electron_affinity_eV": -2.03}, "film": {"formula": "ZrO2", "space_group": "P4_2/nmc", "lattice_lengths_A": [3.596, 3.596, 5.201], "face": "(001)", "cells_in_the_ending": 1, "outer_planes_before_relaxing": "O, Zr at 1.0 Å, O at 2.1 Å, O at 2.6 Å", "on_the_relaxed_bare_face": "each element's outermost atom lies at a depth of 0.0 Å for O and 0.9 Å for Zr", "note": "The lattice lengths are the unstrained crystal's, and the bare levels the strained film's.", "hse06_gap_eV": 5.69, "r2scan_rvv10_gap_without_spin_orbit_coupling_eV": 4.58, "spin_orbit_coupling_included": true, "bare_ionisation_energy_eV": 8.87, "bare_electron_affinity_eV": 3.18}, "fit": "4 cells of ZrO₂(001) on 1 of Ba₃SiO₅(001), with [010] along [100], in 52.6 Å² and 156 atoms; the film is strained by +0.8% and +0.8% in the plane and −0.2% along its normal", "values": {"valence_offset_eV": -2.41, "conduction_offset_eV": -1.65, "work_of_separation_J_per_m2": 1.26, "shortest_distance_across_A": 1.94, "interface_dipole_eV": 3.55, "alignment": "staggered (type II), with the lower conduction edge in ZrO₂ and the higher valence edge in Ba₃SiO₅"}, "standard_errors": {}, "definitions": {"valence_offset_eV": "The film's valence edge less the substrate's.", "conduction_offset_eV": "The film's conduction edge less the substrate's.", "work_of_separation_J_per_m2": "The energy to part the interface into two relaxed slabs, with the film still strained.", "shortest_distance_across_A": "The shortest distance between an atom of the substrate and one of the film.", "interface_dipole_eV": "How far joining raises the film's levels against the substrate's, from where a common vacuum level puts them."}, "search": ["the learned potential PET-MAD, with D3's dispersion, relaxed 32 placings, and has a work of separation of 1.32 J/m² for this one", "Ba₃SiO₅ ends, before relaxing and in one cell of its face, in Ba₂O, O₄ at 1.8 Å, Ba₂Si₂ at 2.8 Å (the cut goes through a plane of Ba₄O₂, and leaves it partly filled, with Ba₂O)", "ZrO₂ ends, before relaxing and in one cell of its face, in O, Zr at 1.0 Å, O at 2.1 Å, O at 2.6 Å"], "other_endings": [], "bonding": "shortest distance across 1.94 Å (Zr–O, the film's atom first); contacts within 1.17 times their covalent radii and 0.7 Å of both atoms' shortest: Zr–O 1.9 per nm² at 1.94 Å, O–Ba 7.6 per nm² at 2.57–3.20 Å", "structure": {"cell_A": [[7.252, 0.0, 0.0], [0.0, 7.252, 0.0], [0.0, 0.0, 56.0]], "symbols": "Ba Ba O O O O O Ba Ba Si Si O O O O Ba Ba Ba Ba O O O O O O Ba Ba Si Si O O O O Ba Ba Ba Ba O O O O O O Ba Ba Si Si O O O O Ba Ba Ba Ba O O O O O O Ba Ba Si Si O O O O Ba Ba O O Zr O O Zr O O Zr O O Zr O O Zr O O Zr O O Zr O O Zr O O Zr O O Zr O O Zr O O Zr O O Zr O O Zr O O Zr O O Zr O O Zr O O Zr O O Zr O O Zr O O Zr O O Zr O O Zr O O Zr O O Zr O O Zr O O Zr O O Zr O", "substrate_atoms": 72, "positions_from_the_learned_potential_A": [[6.09, 1.93, 7.04], [1.16, 5.32, 7.03], [7.24, 7.24, 6.97], [4.51, 1.06, 8.74], [6.27, 4.45, 8.63], [2.74, 6.19, 8.73], [0.99, 2.77, 8.65], [0.0, 0.0, 9.76], [3.63, 3.63, 9.71], [0.0, 3.62, 9.63], [3.63, 7.25, 9.61], [6.38, 2.66, 10.64], [4.6, 6.38, 10.64], [0.88, 4.6, 10.63], [2.65, 0.86, 10.64], [2.31, 5.93, 12.45], [4.94, 1.32, 12.45], [1.32, 2.31, 12.45], [5.93, 4.94, 12.45], [3.63, 3.63, 12.45], [0.0, 0.0, 12.45], [0.93, 4.55, 14.27], [2.7, 0.93, 14.27], [6.32, 2.7, 14.27], [4.55, 6.32, 14.27], [3.63, 3.63, 15.26], [0.0, 0.0, 15.26], [3.63, 0.0, 15.26], [0.0, 3.63, 15.26], [2.7, 6.32, 16.24], [0.93, 2.7, 16.24], [4.55, 0.93, 16.24], [6.32, 4.55, 16.24], [5.93, 2.31, 18.07], [1.32, 4.94, 18.07], [4.94, 5.93, 18.07], [2.31, 1.32, 18.07], [0.0, 0.0, 18.07], [3.63, 3.63, 18.07], [4.55, 0.93, 19.89], [6.32, 4.55, 19.89], [2.7, 6.32, 19.89], [0.93, 2.7, 19.89], [0.0, 0.0, 20.88], [3.63, 3.63, 20.88], [0.0, 3.63, 20.88], [3.63, 0.0, 20.88], [6.32, 2.7, 21.86], [4.55, 6.32, 21.86], [0.93, 4.55, 21.86], [2.7, 0.93, 21.86], [2.31, 5.93, 23.7], [4.94, 1.32, 23.7], [1.32, 2.33, 23.72], [5.94, 4.93, 23.72], [3.63, 3.63, 23.66], [7.25, 0.0, 23.75], [0.96, 4.52, 25.46], [2.82, 1.02, 25.48], [6.3, 2.74, 25.46], [4.41, 6.21, 25.5], [3.64, 3.63, 26.41], [0.01, 0.01, 26.44], [3.62, 0.0, 26.5], [0.0, 3.63, 26.5], [2.56, 6.5, 27.49], [0.95, 2.61, 27.35], [4.67, 0.78, 27.47], [6.3, 4.64, 27.35], [4.98, 5.76, 29.19], [2.3, 1.53, 29.18], [3.66, 3.64, 29.85], [5.33, 7.12, 49.03], [7.14, 7.12, 48.09], [7.14, 1.68, 47.17], [5.32, 7.12, 46.42], [5.3, 1.68, 45.46], [7.12, 1.69, 44.47], [5.3, 7.13, 43.85], [7.12, 7.13, 42.85], [7.11, 1.69, 41.82], [5.3, 7.12, 41.29], [5.3, 1.68, 40.26], [7.12, 1.69, 39.22], [5.3, 7.13, 38.69], [7.12, 7.13, 37.66], [7.11, 1.7, 36.6], [5.28, 7.21, 36.04], [5.42, 1.71, 34.97], [7.23, 2.02, 33.98], [5.48, 0.13, 33.37], [7.19, 0.11, 32.35], [0.07, 1.83, 31.31], [1.7, 7.12, 49.03], [3.52, 7.12, 48.09], [3.51, 1.68, 47.17], [1.69, 7.12, 46.42], [1.68, 1.68, 45.46], [3.49, 1.69, 44.47], [1.68, 7.13, 43.85], [3.49, 7.13, 42.85], [3.49, 1.69, 41.82], [1.68, 7.12, 41.29], [1.68, 1.68, 40.26], [3.49, 1.69, 39.22], [1.68, 7.13, 38.69], [3.49, 7.13, 37.66], [3.26, 1.68, 36.73], [1.56, 7.04, 36.05], [1.71, 1.63, 35.14], [3.51, 1.64, 34.22], [1.6, 7.18, 33.44], [3.53, 0.04, 32.68], [3.28, 1.61, 31.52], [5.33, 3.5, 49.03], [7.14, 3.49, 48.09], [7.14, 5.3, 47.17], [5.32, 3.49, 46.42], [5.3, 5.3, 45.46], [7.12, 5.31, 44.47], [5.3, 3.5, 43.85], [7.12, 3.5, 42.85], [7.11, 5.31, 41.82], [5.3, 3.5, 41.29], [5.3, 5.31, 40.26], [7.12, 5.31, 39.22], [5.3, 3.5, 38.69], [7.12, 3.5, 37.66], [6.93, 5.3, 36.68], [5.19, 3.47, 35.97], [5.34, 5.35, 35.12], [7.09, 5.17, 34.06], [5.23, 3.53, 32.96], [7.16, 3.7, 32.37], [7.02, 5.59, 31.34], [1.7, 3.5, 49.03], [3.52, 3.49, 48.09], [3.51, 5.3, 47.17], [1.69, 3.49, 46.42], [1.68, 5.3, 45.46], [3.49, 5.31, 44.47], [1.68, 3.5, 43.85], [3.49, 3.5, 42.85], [3.49, 5.31, 41.82], [1.68, 3.5, 41.29], [1.68, 5.31, 40.26], [3.49, 5.31, 39.22], [1.68, 3.5, 38.69], [3.49, 3.5, 37.66], [3.49, 5.32, 36.64], [1.63, 3.55, 35.96], [1.75, 5.3, 34.92], [3.59, 5.6, 34.11], [1.83, 3.9, 32.97], [3.55, 3.71, 31.81], [3.65, 5.81, 31.39]], "relaxed_positions_A": [[6.09, 1.93, 7.04], [1.16, 5.32, 7.03], [7.24, 7.24, 6.97], [4.51, 1.06, 8.74], [6.27, 4.45, 8.63], [2.74, 6.19, 8.73], [0.99, 2.77, 8.65], [0.0, 0.0, 9.76], [3.63, 3.63, 9.71], [0.0, 3.62, 9.63], [3.63, 7.25, 9.61], [6.38, 2.66, 10.64], [4.6, 6.38, 10.64], [0.88, 4.6, 10.63], [2.65, 0.86, 10.64], [2.31, 5.93, 12.45], [4.94, 1.32, 12.45], [1.32, 2.31, 12.45], [5.93, 4.94, 12.45], [3.63, 3.63, 12.45], [0.0, 0.0, 12.45], [0.93, 4.55, 14.27], [2.7, 0.93, 14.27], [6.32, 2.7, 14.27], [4.55, 6.32, 14.27], [3.63, 3.63, 15.26], [0.0, 0.0, 15.26], [3.63, 0.0, 15.26], [0.0, 3.63, 15.26], [2.7, 6.32, 16.24], [0.93, 2.7, 16.24], [4.55, 0.93, 16.24], [6.32, 4.55, 16.24], [5.93, 2.31, 18.07], [1.32, 4.94, 18.07], [4.94, 5.93, 18.07], [2.31, 1.32, 18.07], [0.0, 0.0, 18.07], [3.63, 3.63, 18.07], [4.55, 0.93, 19.89], [6.32, 4.55, 19.89], [2.7, 6.32, 19.89], [0.93, 2.7, 19.89], [0.0, 0.0, 20.88], [3.63, 3.63, 20.88], [0.0, 3.63, 20.88], [3.63, 0.0, 20.88], [6.32, 2.7, 21.86], [4.55, 6.32, 21.86], [0.93, 4.55, 21.86], [2.7, 0.93, 21.86], [2.32, 5.94, 23.69], [4.94, 1.31, 23.69], [1.31, 2.33, 23.71], [5.95, 4.93, 23.71], [3.63, 3.63, 23.71], [7.25, 0.0, 23.78], [0.96, 4.53, 25.47], [2.8, 1.0, 25.51], [6.31, 2.73, 25.47], [4.45, 6.24, 25.5], [3.64, 3.63, 26.38], [0.01, 0.01, 26.41], [3.63, -0.0, 26.51], [0.01, 3.63, 26.5], [2.61, 6.45, 27.51], [0.96, 2.63, 27.36], [4.65, 0.8, 27.5], [6.31, 4.64, 27.35], [4.96, 5.75, 29.15], [2.34, 1.51, 29.12], [3.71, 3.61, 29.89], [5.28, 7.12, 49.02], [7.1, 7.12, 48.08], [7.09, 1.68, 47.16], [5.27, 7.12, 46.41], [5.25, 1.68, 45.45], [7.07, 1.68, 44.46], [5.26, 7.13, 43.84], [7.07, 7.12, 42.84], [7.07, 1.68, 41.81], [5.26, 7.12, 41.28], [5.26, 1.68, 40.25], [7.07, 1.68, 39.22], [5.26, 7.12, 38.68], [7.07, 7.12, 37.65], [7.12, 1.7, 36.6], [5.29, 7.21, 36.03], [5.4, 1.72, 34.95], [7.22, 2.01, 33.98], [5.46, 0.13, 33.35], [7.17, 0.15, 32.33], [0.03, 1.87, 31.3], [1.66, 7.12, 49.02], [3.47, 7.12, 48.08], [3.47, 1.68, 47.16], [1.65, 7.12, 46.41], [1.63, 1.68, 45.45], [3.44, 1.68, 44.46], [1.63, 7.13, 43.84], [3.44, 7.12, 42.84], [3.44, 1.68, 41.81], [1.63, 7.12, 41.28], [1.63, 1.68, 40.25], [3.45, 1.68, 39.22], [1.63, 7.12, 38.68], [3.44, 7.12, 37.65], [3.27, 1.68, 36.72], [1.58, 7.04, 36.06], [1.69, 1.63, 35.13], [3.49, 1.63, 34.21], [1.57, 7.17, 33.45], [3.5, 0.03, 32.67], [3.19, 1.6, 31.54], [5.28, 3.49, 49.02], [7.1, 3.49, 48.08], [7.09, 5.3, 47.16], [5.27, 3.49, 46.41], [5.25, 5.3, 45.45], [7.07, 5.31, 44.46], [5.26, 3.5, 43.84], [7.07, 3.5, 42.84], [7.07, 5.31, 41.81], [5.26, 3.49, 41.28], [5.26, 5.31, 40.25], [7.07, 5.31, 39.22], [5.26, 3.5, 38.68], [7.07, 3.5, 37.65], [6.94, 5.3, 36.67], [5.22, 3.47, 35.98], [5.3, 5.34, 35.11], [7.06, 5.16, 34.06], [5.22, 3.52, 32.99], [7.14, 3.73, 32.35], [7.0, 5.61, 31.35], [1.66, 3.49, 49.02], [3.47, 3.49, 48.08], [3.47, 5.3, 47.16], [1.65, 3.49, 46.41], [1.63, 5.3, 45.45], [3.44, 5.31, 44.46], [1.63, 3.5, 43.84], [3.44, 3.5, 42.84], [3.44, 5.31, 41.81], [1.63, 3.49, 41.28], [1.63, 5.31, 40.25], [3.45, 5.31, 39.22], [1.63, 3.5, 38.68], [3.44, 3.5, 37.65], [3.52, 5.31, 36.65], [1.65, 3.55, 35.96], [1.71, 5.29, 34.91], [3.56, 5.6, 34.12], [1.8, 3.91, 32.98], [3.53, 3.69, 31.82], [3.62, 5.8, 31.4]], "largest_force_eV_per_A": 0.071}, "notes_on_the_results": {"warnings": ["Alone, the slab of Ba₃SiO₅ has states deep in its gap, as a face that isn't fully reconstructed does. Its bare levels, the dipole and the work may therefore be far from a real surface's, and so may the line-up where the crystals hardly bond."]}, "run_times": ["structure search with the learned potential PET-MAD and D3 (156 atoms): 414 s on 16 vCPUs (AMD EPYC).", "r²SCAN+rVV10 potentials and edges of a bulk crystal in our DFT code, 2 runs (6 to 18 atoms): 4 to 9 s each on 16 vCPUs (AMD EPYC).", "HSE06 band edges of a bulk crystal in our DFT code, 2 runs (6 to 18 atoms): 6 to 22 s each on 16 vCPUs (AMD EPYC, Intel Xeon).", "r²SCAN+rVV10 relaxation of a slab in our DFT code, 3 runs (72 to 156 atoms): 40 to 256 s each on 16 vCPUs (AMD EPYC, Intel Xeon).", "r²SCAN+rVV10 single point of a slab in our DFT code, 3 runs (72 to 156 atoms): 73 to 416 s each on 16 vCPUs (Intel Xeon)."]}